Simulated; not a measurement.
{"formula": "Fe4P6ON12", "space_group": "I-43m", "property": "a calculation that gave no result", "of": {"calculation": "the electrons' response", "settings": {"functional": "hse06"}}, "method": {"name": "the electrons' response in HSE06, for the crystal as relaxed in r²SCAN", "program": "dft"}, "notes": ["The remaining notes are on the crystal's structure and ground state.", "r²SCAN can choose the wrong magnetic order, or give one to a crystal that really has none."], "caution": "The crystal's structure or ground state is in some doubt; see the notes after the results.", "structure": {"cell": {"a": 8.055}, "sites": [["Fe", "8c", 0.1458, 0.1458, 0.1458], ["P", "12d", 0.25, 0.5, 0], ["O", "2a", 0, 0, 0], ["N", "24g", 0.1381, 0.1381, 0.4028]], "relaxed_in": "r²SCAN", "starting_structure": "a guess, made by putting other elements into another crystal's structure, and relaxing or resizing it with learned potentials"}, "ground_state": {"method": "r²SCAN", "program": "dft", "energy_above_hull_meV_per_atom": 0, "magnetic_order": "ferrimagnetic"}, "notes_on_the_results": {"notes": ["The electrons, or their response, did not reach self-consistency.", "The remaining notes are on the crystal's structure and ground state.", "Its opposed Fe moments are equal, as in an antiferromagnet, and it counts as ferrimagnetic only because the cell that was calculated lacks the symmetry that relates their sites in the structure that is given.", "A distortion to a lower symmetry strains the crystal by up to 0.2% and shifts atoms by up to 0.05 Å, which is averaged out in the structure that is given.", "Without a U, the gap in r²SCAN of a compound with moments on an open d shell can be several times too narrow."]}, "run_times": {"this_calculation": ["HSE06 single point (23 atoms, 36 k-points, spin-polarised): 4.1 min on 16 vCPUs (Intel Xeon).", "HSE06 DFPT permittivity and Born charges with their ground state, stopped by an error, 2 runs (23 atoms, 36 k-points, spin-polarised): 58 min to 1.7 h each on 32 vCPUs (Intel Xeon).", "Together these used 88 vCPU-hours."]}}